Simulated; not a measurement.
{"material": "amorphous Si₆₅Al₂₇Ti₈ oxide", "family": "silicate, aluminate and oxynitride glasses", "design": {"Al": 27, "Mg": 0, "Sr": 0, "La": 0, "Y": 0, "Sc": 0, "Ta": 0, "Ti": 8, "nitrogen": 0}, "nominal_atomic_percent": {"Si": 22.69, "Al": 9.42, "Ti": 2.79, "O": 65.1}, "method": "One small cell of this glass, which a learned potential quenched from the melt. r²SCAN in the DFT code relaxed the atoms without spin, in a cell whose volume the potential had set, and HSE06 was run on the result. A gap lies between a cell's highest filled and lowest empty levels at Γ, so tail and defect states count. The formation energy is from the elements' crystals and O₂ and N₂ molecules, with no correction. The quench is many orders of magnitude faster than any real melt's, and the glass has no hydrogen or pores, so a deposited film may be denser or lighter. This composition may crystallise or unmix when it is really melted.", "check_against_measurements": "None of these values has been checked against measurements.", "atoms_in_the_cell": {"Al": 8, "O": 52, "Si": 18, "Ti": 2}, "shows_crystalline_order": false, "formation_energy_ev_per_atom": -2.957, "r2scan_gap_ev": 3.808, "hse06_gap_ev": 5.231, "relaxation": {"converged": true, "steps": 15, "energy_change_ev": -0.171, "largest_force_left_ev_per_angstrom": 0.041}, "structure_from_the_learned_potential": {"cubic_cell_side_angstrom": 10.525, "positions_angstrom": {"Al": [[7.387, 1.882, 7.646], [6.221, 3.886, 10.448], [0.75, 3.504, 10.083], [2.531, 2.534, 7.529], [9.399, 0.647, 9.564], [4.783, 10.128, 3.805], [9.998, 0.333, 4.018], [7.416, 6.962, 0.973]], "O": [[2.654, 9.823, 10.046], [3.937, 3.607, 2.139], [3.135, 7.536, 0.739], [4.172, 6.412, 2.591], [3.421, 1.393, 0.887], [3.31, 10.025, 4.647], [5.907, 2.359, 0.976], [0.194, 4.218, 4.147], [8.711, 7.498, 10.523], [2.16, 7.773, 3.838], [4.933, 1.209, 3.135], [2.125, 4.468, 10.482], [5.533, 4.824, 5.344], [0.778, 3.224, 1.764], [8.099, 4.301, 4.638], [6.652, 0.38, 7.24], [7.541, 5.716, 6.88], [5.773, 7.357, 0.635], [6.994, 3.145, 6.647], [9.436, 1.888, 4.616], [9.723, 5.321, 1.992], [3.054, 7.613, 8.712], [1.223, 1.683, 6.608], [9.789, 9.594, 9.177], [4.171, 6.48, 6.759], [4.646, 9.093, 7.211], [8.647, 7.547, 5.394], [0.794, 7.755, 10.0], [4.807, 4.798, 10.332], [8.771, 2.882, 1.539], [0.662, 9.818, 4.711], [7.582, 7.384, 2.67], [3.023, 5.36, 4.759], [7.407, 5.02, 0.665], [2.257, 8.351, 6.349], [7.105, 8.326, 7.273], [5.228, 0.282, 9.979], [1.017, 3.194, 8.402], [9.744, 4.314, 10.084], [6.692, 2.541, 9.253], [9.213, 1.655, 8.035], [10.399, 0.735, 2.369], [3.29, 1.566, 8.741], [6.086, 9.413, 5.001], [0.014, 1.736, 10.445], [1.825, 5.532, 2.483], [7.882, 0.611, 10.436], [8.568, 9.879, 3.784], [4.799, 9.023, 2.461], [9.835, 3.639, 6.485], [9.43, 7.269, 8.014], [3.482, 3.808, 6.835]], "Si": [[4.467, 2.109, 1.916], [2.804, 6.351, 3.537], [7.036, 4.527, 5.876], [4.051, 5.047, 5.992], [9.775, 8.019, 9.451], [3.541, 7.894, 7.221], [3.592, 0.615, 9.982], [4.559, 7.728, 1.585], [6.447, 1.256, 10.328], [10.179, 2.007, 1.522], [2.052, 9.077, 4.885], [0.001, 2.457, 7.308], [8.229, 7.188, 6.932], [2.333, 8.222, 9.996], [0.504, 4.609, 2.638], [6.13, 9.493, 6.701], [9.477, 3.456, 4.903], [8.917, 4.413, 0.908]], "Ti": [[3.457, 4.98, 0.966], [7.706, 8.428, 4.1]]}}, "structure_relaxed_by_dft": {"cubic_cell_side_angstrom": 10.525, "positions_angstrom": {"Al": [[7.423, 1.881, 7.631], [6.24, 3.804, 10.455], [0.743, 3.58, 10.146], [2.558, 2.639, 7.56], [9.4, 0.624, 9.558], [4.801, 10.079, 3.885], [9.971, 0.282, 4.06], [7.379, 7.008, 0.931]], "O": [[2.534, 9.967, 9.725], [3.899, 3.468, 2.141], [3.115, 8.002, 0.774], [4.04, 6.405, 2.409], [3.428, 1.236, 0.912], [3.299, 10.044, 4.679], [5.884, 2.256, 0.95], [0.161, 3.999, 4.099], [8.694, 7.487, 10.463], [2.192, 7.811, 3.845], [4.969, 1.142, 3.164], [2.149, 4.55, 10.498], [5.567, 4.852, 5.328], [0.735, 3.281, 1.655], [8.112, 4.248, 4.656], [6.701, 0.367, 7.272], [7.571, 5.719, 6.862], [5.72, 7.369, 0.574], [6.976, 3.163, 6.681], [9.369, 1.772, 4.8], [9.664, 5.316, 2.043], [3.102, 7.606, 8.75], [1.28, 1.742, 6.655], [9.768, 9.589, 9.096], [4.235, 6.531, 6.742], [4.656, 9.126, 7.234], [8.615, 7.565, 5.357], [0.801, 7.8, 9.957], [4.8, 4.678, 10.356], [8.76, 2.874, 1.572], [0.638, 9.788, 4.781], [7.528, 7.354, 2.63], [3.102, 5.414, 4.716], [7.383, 4.99, 0.661], [2.271, 8.349, 6.382], [7.121, 8.302, 7.308], [5.205, 0.225, 9.921], [1.019, 3.236, 8.463], [9.709, 4.347, 10.109], [6.723, 2.495, 9.259], [9.243, 1.669, 8.05], [10.458, 0.816, 2.468], [3.391, 1.765, 8.794], [6.118, 9.409, 5.047], [10.511, 1.705, 10.471], [1.749, 5.52, 2.543], [7.872, 0.533, 10.427], [8.567, 9.829, 3.658], [4.934, 8.928, 2.591], [9.851, 3.656, 6.505], [9.465, 7.252, 7.965], [3.492, 3.891, 6.818]], "Si": [[4.47, 1.972, 1.923], [2.768, 6.379, 3.505], [7.054, 4.528, 5.881], [4.093, 5.11, 5.972], [9.782, 8.014, 9.394], [3.566, 7.912, 7.246], [3.588, 0.652, 9.912], [4.536, 7.805, 1.548], [6.444, 1.179, 10.28], [10.168, 2.006, 1.527], [2.051, 9.082, 4.933], [0.036, 2.491, 7.347], [8.247, 7.196, 6.897], [2.318, 8.358, 9.928], [0.446, 4.586, 2.659], [6.159, 9.471, 6.743], [9.446, 3.362, 4.953], [8.89, 4.407, 0.94]], "Ti": [[3.501, 4.859, 1.015], [7.672, 8.418, 4.046]]}}, "run_times": ["a learned potential's quench at 7 K/ps in LAMMPS, 4 melts to a run, 4 runs (401 atoms): 3,421 to 4,680 s each on 4 vCPUs (AMD EPYC).", "a learned potential's quench of 6 small cells in LAMMPS (80 atoms): 239 s on 4 vCPUs (AMD EPYC).", "r²SCAN relaxation, 6 runs (78 to 83 atoms): 37 to 66 s each on 16 vCPUs (AMD EPYC).", "r²SCAN single point, 6 runs (78 to 83 atoms): 8 to 14 s each on 16 vCPUs (AMD EPYC).", "HSE06 single point, 6 runs (78 to 83 atoms): 11 to 53 s each on 16 vCPUs (AMD EPYC, Intel Xeon)."]}